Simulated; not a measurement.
{"series": "Substitutional Mo at the 1/2⟨110⟩ 60° dislocation in fcc elements", "what_changes": "the host", "about": "These values are gathered from the members' own records, and the series may have further members that aren't given here. A pair of members is compared in the methods that have both. The methods disagree on it if two put it in opposite orders, each by more than any stated margin, and it's otherwise too close to tell if one is within that margin. Signs are counted likewise. A percentage is null where the mean size is within the margin. Agreement between methods doesn't show that they're right.", "quantities": [{"quantity": "the binding energy at the best place found, in eV (positive for attraction)", "methods_and_checks": ["Plane-wave PAW DFT, on periodic arrays of dislocations 1 to 4 nm apart. PBEsol relaxed the structures, or RPBE those of Fe, Co and Ni, and the other methods are single points. This kind of calculation narrowly missed its check against measurements. r²SCAN gave 9 of 13 bindings within a factor of 1.5 (median error 18%), while H in Al, N in Fe, O in Ta and Ag in Al were 36 to 70% too weak. Differences between like cases had 13 of 16 signs right, but a median error of 53%, where 50% was allowed. That covers only the hosts Al, Fe, Ni, Cu, Ag, Ta and W."], "members": [{"member": "Al", "note": "Its record lists doubts.", "PBEsol": -0.01, "r²SCAN": -0.01, "RPBE": 0.0}, {"member": "Cu", "RPBE": 0.1}, {"member": "Rh", "RPBE": 0.2}, {"member": "Ir"}, {"member": "Pt", "note": "Its record lists doubts.", "PBEsol": -0.02, "r²SCAN": -0.04, "RPBE": -0.04}, {"member": "Au", "note": "Its record lists doubts.", "PBEsol": -0.05, "r²SCAN": -0.07, "RPBE": -0.06}]}]}